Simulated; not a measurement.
{"formula": "Ca10(O2)(PO4)6", "space_group": "P-3", "property": "lattice thermal conductivity", "of": {"temperature_K": 300}, "method": {"name": "the phonons' Boltzmann equation with three-phonon, four-phonon and isotope scattering, and wave-like tunnelling between branches, on forces from r²SCAN", "program": "The DFT code, phono3py 4.13 and FourPhonon 1.3, with our own scripts for the force constants", "known_error": "In our test of r²SCAN near 300 K on 44 crystals that are bonded in three dimensions, it lay typically 13% above single crystals' measured values and 50% above polycrystals', and one in ten was off by a factor of 2."}, "notes": ["The crystal is taken as perfectly ordered, and any mixing of its elements on one kind of site, as in a solid solution, would usually lower the conductivity, and greatly if their masses differ widely.", "The conductivity is a mean over directions, for the perfect lattice as it is at 0 K, whether or not that survives to this temperature.", "The force constants were fitted to the forces in 48 randomly displaced supercells, with Born charges found by perturbation theory with r²SCAN.", "The strongest bonds set the cubic forces' share, which says little of a loosely held atom.", "The carriers' medians are weighted by the heat that each mode carries, and that of the free path needn't be the product of the other two. These medians follow whichever modes still carry the heat, so more scattering can raise them.", "Branches are counted from the lowest at each wavevector.", "The phonons' mesh has 125 wavevectors, and a listed mode's share of the heat is that of all its equivalent wavevectors together. The modes nearest Γ also stand for the longer waves that the mesh misses, so their shares, and those of the lowest frequencies, depend on the mesh. The four-phonon rates are sampled at random, so the lifetime and share of a mode that is scattered mostly that way can be far off.", "Tunnelling between branches is in the conductivity, and is left out of the shares of the heat and of the medians.", "An element's sites are numbered in the order in which the structure lists them.", "Wavevectors q are in the reciprocal axes of the conventional cell.", "The remaining notes are on the crystal's structure and ground state.", "The gap in r²SCAN is typically 20 to 30% too narrow, by our tests."], "structure": {"cell": {"a": 9.35, "c": 6.839}, "sites": [["Ca", "2d", "1/3", "2/3", 0.0133], ["Ca", "2d", "1/3", "2/3", 0.5172], ["Ca", "6g", -0.0078, 0.2396, 0.2414], ["P", "6g", 0.0283, 0.6316, 0.2538], ["O", "2c", 0, 0, 0.1105], ["O", "6g", 0.0704, 0.7596, 0.4173], ["O", "6g", 0.0982, 0.7286, 0.0622], ["O", "6g", 0.1177, 0.5323, 0.287], ["O", "6g", 0.1596, 0.4832, 0.7569]], "relaxed_in": "r²SCAN", "starting_structure": "a guess, made by putting other elements into another crystal's structure, and relaxing or resizing it with learned potentials"}, "values": {"conductivity_W_per_m_K": 1.7, "conductivity_by_axis_W_per_m_K": {"a": 1.6, "b": 1.6, "c": 1.8}, "isotopically_pure_conductivity_W_per_m_K": 1.7, "conductivity_in_100_nm_grains_W_per_m_K": 1.5, "conductivity_by_axis_within_one_100_nm_grain_W_per_m_K": {"a": 1.5, "b": 1.5, "c": 1.7}, "frequency_below_which_heat_is_carried_in_100_nm_grains_cm-1": {"50%": 73, "90%": 220}, "percent_of_heat_by_the_lowest_three_branches_in_100_nm_grains": 48, "lattice_thermal_diffusivity_mm2_per_s": 0.71, "isochoric_heat_capacity_MJ_per_m3_K": 2.34, "heat_carriers": {"median_free_path_nm": 9.6, "median_speed_km_per_s": 3.3, "median_lifetime_ps": 2.3, "percent_of_heat_capacity_that_carries_half_the_heat": 0.49}, "frequency_below_which_heat_is_carried_cm-1": {"50%": 72, "90%": 200}, "percent_of_heat_by_frequency_cm-1": {"0 to 50": 32, "50 to 100": 38, "100 to 150": 14, "150 to 200": 7, "200 to 250": 4, "250 to 300": 2, "over 300": 4}, "percent_of_heat_by_branch": {"1": 18, "2": 23, "3": 11, "4": 2, "5": 8, "6": 1, "7 to 126": 38}, "modes_that_carry_the_most_heat": [{"branch": 2, "at": "q = (1/5, 0, 0)", "equivalent_wavevectors": 6, "frequency_cm-1": 33, "speed_km_per_s": 3.9, "lifetime_ps": 10, "percent_of_heat": 9.9}, {"branch": 3, "at": "q = (1/5, 0, 0)", "equivalent_wavevectors": 6, "frequency_cm-1": 55, "speed_km_per_s": 5.6, "lifetime_ps": 3.7, "percent_of_heat": 7.3}, {"branch": 1, "at": "q = (1/5, 0, 0)", "equivalent_wavevectors": 6, "frequency_cm-1": 30, "speed_km_per_s": 3.3, "lifetime_ps": 9.1, "percent_of_heat": 6.3}, {"branch": 5, "at": "q = (0, 0, 1/5)", "equivalent_wavevectors": 2, "frequency_cm-1": 73, "speed_km_per_s": 7.0, "lifetime_ps": 3.8, "percent_of_heat": 5.3}, {"branch": 1, "at": "q = (1/5, 0, 1/5)", "equivalent_wavevectors": 6, "frequency_cm-1": 48, "speed_km_per_s": 3.5, "lifetime_ps": 5.4, "percent_of_heat": 4.3}, {"branch": 2, "at": "q = (1/5, 1/5, 0)", "equivalent_wavevectors": 6, "frequency_cm-1": 56, "speed_km_per_s": 3.7, "lifetime_ps": 5.4, "percent_of_heat": 3.7}, {"branch": 7, "at": "q = (1/5, 0, 1/5)", "equivalent_wavevectors": 6, "frequency_cm-1": 93, "speed_km_per_s": 4.9, "lifetime_ps": 2.3, "percent_of_heat": 3.5}, {"branch": 1, "at": "q = (0, 1/5, 1/5)", "equivalent_wavevectors": 6, "frequency_cm-1": 47, "speed_km_per_s": 3.5, "lifetime_ps": 4.3, "percent_of_heat": 3.3}], "heat_capacity_weighted_anharmonic_linewidth_percent_of_frequency": 3.8, "cubic_forces_at_classical_thermal_displacements_percent_of_harmonic": 14, "four_phonon_percent_of_heat_carrying_phonons_scattering": 19, "tunnelling_percent_of_conductivity": 40}, "ground_state": {"method": "r²SCAN", "program": "dft", "energy_above_hull_meV_per_atom": 0, "magnetic_order": "none"}, "notes_on_the_results": {"notes": ["The conductivity would be 17% higher without four-phonon scattering, and unchanged in the relaxation-time approximation.", "Our own correction for the longest sound waves, which phono3py's mesh samples poorly, gives 12% of the conductivity.", "The grains' walls are taken to scatter every phonon. The conductivity in grains includes 0.68 W/(m K) of tunnelling, which was calculated again with the walls' scattering added to the modes' widths. The values by axis within one grain include tunnelling.", "Tunnelling isn't calculated again for the mean values without four-phonon scattering and with one isotope of each element, but is held at 0.68 W/(m K).", "By the fitted force constants, the lowest optical mode at Γ is 57 cm⁻¹, with 62% of its kinetic energy on O (34% on O2 and 14% on O4) and 31% on Ca (18% on Ca2 and 10% on Ca3); and the lowest mode of the waves that double the cell, at M, is 51 cm⁻¹, with 66% of its kinetic energy on O (35% on O2 and 11% on O1) and 26% on Ca (16% on Ca3). A mode can be low because its atoms are heavy, so these shares needn't show which atom is held most loosely.", "A separate calculation of its harmonic spectrum, by frozen waves, found no imaginary mode at its own wavevectors."]}, "run_times": {"this_property": ["Drawing of randomly displaced supercells: 5 s on 4 vCPUs (AMD EPYC).", "r²SCAN single point, 52 runs: from 10 s (126 atoms, 4 k-points) to 79 s (210 atoms, 4 k-points) on 16 vCPUs, summing to 23 min.", "r²SCAN DFPT permittivity and Born charges with their ground state (42 atoms, 24 k-points, further k-points of its own for the field's response): 22 s on 16 vCPUs (AMD EPYC).", "phono3py and FourPhonon, phonon Boltzmann transport with three-phonon scattering and randomly sampled four-phonon processes, after a fit of force constants to given forces (42 atoms, 125 three-phonon q-points): 11 min on 16 vCPUs (AMD EPYC).", "Together these used 9.0 vCPU-hours."]}}